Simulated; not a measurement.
{"material": "P-3m1 Mg₃Sb₂(0001) on Pnma SnS(100)", "family": "junctions of semiconductors and insulators", "design": {"substrate": "SnS", "film": "Mg3Sb2", "fit": 1}, "method": "One abrupt interface between two stoichiometric slabs in vacuum, at 0 K, with the film strained to the substrate. Each crystal was relaxed beforehand in r²SCAN+rVV10 in VASP. The learned potential PET-MAD ranked its faces and endings, and with D3 chose the arrangement, and but for a ferromagnet set the film's thinning and inner displacements and each slab's far face, which DFT holds as they are. r²SCAN+rVV10 in our DFT code (PAW, 480 eV, dipole correction) relaxed up to 6 Å on each side of the interface, and the same atoms of each slab alone, for up to three pairs of endings. The values are those of the pair with the highest work of separation less what its two cuts cost in the potential. Band edges are those of the unstrained bulk crystals in HSE06, plus any spin–orbit shift from r²SCAN in VASP, lined up by the atoms' potentials in each slab's middle, and followed to the interface along any field there.", "check_against_measurements": {"summary": "The valence offsets were compared with published measurements on 103 pairs, whatever face was measured, and the conduction offsets on 40, many of them derived from measured gaps. They were 0.91 and 0.93 eV off (root mean square). Half of the valence offsets were within 0.38 eV, but 19 missed by over 1 eV, and the worst by 3.9 eV. Sorted afterwards, those with a face that is said to be made neutral by a partly filled plane, or with a warning of a field, did no better than predicting no change, and those with a gap of over 6 eV were about 1.2 eV off. The work and the dipole are unchecked. About a fifth of the library was added after this comparison: most of its magnets, ordered alloys and semimetals, every crystal of over 24 atoms, and those with Pr, Nd or a noble gas.", "properties": {"valence offset": {"bar": "missed, with a mean error in a change of 0.92 eV, against a bar of 0.35 and 1.76 for predicting no change", "least_change_taken_as_resolved": "0.95 eV"}, "conduction offset": {"bar": "missed, with a mean error in a change of 0.70 eV, against a bar of 0.35 and 1.42 for predicting no change", "least_change_taken_as_resolved": "0.95 eV"}}}, "warnings": ["Nothing tests whether the two crystals would react, or whether this interface could be grown. Other faces, endings or oxygen contents can give very different values."], "substrate": {"formula": "SnS", "space_group": "Pnma", "lattice_lengths_A": [11.164, 3.962, 4.426], "face": "(100)", "cells_in_the_ending": 1, "outer_planes_before_relaxing": "Sn, S at 0.3 Å, S at 2.6 Å, Sn at 2.9 Å", "hse06_gap_eV": 1.23, "spin_orbit_coupling_included": true, "bare_ionisation_energy_eV": 4.74, "bare_electron_affinity_eV": 3.51}, "film": {"formula": "Mg3Sb2", "space_group": "P-3m1", "lattice_lengths_A": [4.559, 4.559, 7.203], "face": "(0001)", "cells_in_the_ending": 1, "outer_planes_before_relaxing": "Mg, Sb at 1.0 Å, Mg at 2.6 Å", "hse06_gap_eV": 0.52, "spin_orbit_coupling_included": true, "bare_ionisation_energy_eV": 3.38, "bare_electron_affinity_eV": 2.86}, "fit": "2 cells of Mg₃Sb₂(0001) on 2 of SnS(100), with [11-20] along [001], in 35.1 Å² and 72 atoms; the film is strained by +0.4% and −2.9% in the plane and +0.9% along its normal", "values": {"valence_offset_eV": 1.12, "conduction_offset_eV": 0.4, "work_of_separation_J_per_m2": 0.62, "shortest_distance_across_A": 2.6, "interface_dipole_eV": -0.24, "alignment": "staggered (type II), with the lower conduction edge in SnS and the higher valence edge in Mg₃Sb₂"}, "standard_errors": {}, "definitions": {"valence_offset_eV": "The film's valence edge less the substrate's.", "conduction_offset_eV": "The film's conduction edge less the substrate's.", "work_of_separation_J_per_m2": "The energy to part the interface into two relaxed slabs, with the film still strained.", "shortest_distance_across_A": "The shortest distance between an atom of the substrate and one of the film.", "interface_dipole_eV": "How far joining raises the film's levels against the substrate's, from where a common vacuum level puts them."}, "search": ["the learned potential PET-MAD, with D3's dispersion, relaxed 32 placings, and has a work of separation of 0.73 J/m² for this one", "SnS ends, before relaxing and in one cell of its face, in Sn, S at 0.3 Å, S at 2.6 Å, Sn at 2.9 Å", "Mg₃Sb₂ ends, before relaxing and in one cell of its face, in Mg, Sb at 1.0 Å, Mg at 2.6 Å"], "other_endings": [], "bonding": "shortest distance across 2.60 Å (Mg–S, the film's atom first); contacts within 1.17 times their covalent radii and 0.7 Å of both atoms' shortest: Mg–S 5.7 per nm² at 2.60–2.71 Å, Mg–Sn 2.9 per nm² at 3.19 Å", "structure": {"cell_A": [[0.0, 4.426, 0.0], [-7.924, 0.0, 0.0], [0.0, 0.0, 64.0]], "symbols": "Sn S S Sn Sn S S Sn Sn S S Sn Sn S S Sn Sn S S Sn Sn S S Sn Sn S S Sn Sn S S Sn Mg Sb Mg Sb Mg Mg Sb Mg Sb Mg Mg Sb Mg Sb Mg Mg Sb Mg Sb Mg Mg Sb Mg Sb Mg Mg Sb Mg Sb Mg Mg Sb Mg Sb Mg Mg Sb Mg Sb Mg", "substrate_atoms": 32, "positions_from_the_learned_potential_A": [[-1.0, 3.97, 7.55], [-2.98, 2.23, 7.91], [-1.0, 0.01, 10.12], [-2.98, 1.74, 10.46], [-0.99, 2.77, 13.16], [-2.97, 0.07, 13.51], [-0.99, 2.28, 15.75], [-2.97, 0.56, 16.1], [-0.99, 3.87, 18.74], [-2.97, 2.14, 19.09], [-0.99, 4.36, 21.33], [-2.97, 1.66, 21.68], [-1.0, 2.89, 24.3], [-2.97, 0.18, 24.62], [-0.97, 2.38, 27.04], [-2.98, 0.63, 27.29], [-4.96, 3.97, 7.55], [-6.94, 2.23, 7.91], [-4.96, 0.01, 10.12], [-6.94, 1.74, 10.46], [-4.95, 2.77, 13.16], [-6.93, 0.07, 13.51], [-4.95, 2.28, 15.75], [-6.93, 0.56, 16.1], [-4.95, 3.87, 18.74], [-6.93, 2.14, 19.09], [-4.95, 4.36, 21.33], [-6.93, 1.66, 21.68], [-4.95, 2.94, 24.18], [-6.93, 0.17, 24.51], [-4.97, 2.32, 27.1], [-6.92, 0.43, 27.24], [-2.49, 1.7, 56.45], [-1.12, 3.91, 55.67], [-3.87, 3.9, 53.94], [-2.58, 1.69, 52.34], [-1.22, 3.9, 51.3], [-2.59, 1.69, 49.4], [-1.23, 3.91, 48.37], [-3.88, 3.91, 46.72], [-2.58, 1.69, 45.07], [-1.22, 3.9, 44.04], [-2.59, 1.69, 42.13], [-1.23, 3.91, 41.1], [-3.88, 3.91, 39.46], [-2.58, 1.69, 37.8], [-1.22, 3.9, 36.78], [-2.59, 1.69, 34.87], [-1.22, 3.91, 33.87], [-3.88, 3.84, 32.24], [-2.64, 1.45, 30.61], [-1.27, 3.52, 29.41], [-6.45, 3.91, 56.45], [-5.08, 1.7, 55.67], [-7.83, 1.69, 53.94], [-6.54, 3.9, 52.34], [-5.19, 1.69, 51.3], [-6.55, 3.91, 49.4], [-5.19, 1.69, 48.37], [-7.85, 1.69, 46.72], [-6.54, 3.91, 45.07], [-5.19, 1.69, 44.04], [-6.55, 3.91, 42.13], [-5.19, 1.69, 41.1], [-7.85, 1.69, 39.46], [-6.54, 3.91, 37.8], [-5.19, 1.69, 36.78], [-6.55, 3.91, 34.87], [-5.2, 1.69, 33.84], [-0.03, 1.78, 32.19], [-6.69, 4.24, 30.5], [-5.18, 2.09, 29.65]], "relaxed_positions_A": [[-1.0, 3.97, 7.55], [-2.98, 2.23, 7.91], [-1.0, 0.01, 10.12], [-2.98, 1.74, 10.46], [-0.99, 2.77, 13.16], [-2.97, 0.07, 13.51], [-0.99, 2.28, 15.75], [-2.97, 0.56, 16.1], [-0.99, 3.87, 18.74], [-2.97, 2.14, 19.09], [-0.99, 4.36, 21.33], [-2.97, 1.66, 21.68], [-1.02, 2.88, 24.32], [-2.99, 0.19, 24.62], [-1.01, 2.4, 27.04], [-3.01, 0.64, 27.31], [-4.96, 3.97, 7.55], [-6.94, 2.23, 7.91], [-4.96, 0.01, 10.12], [-6.94, 1.74, 10.46], [-4.95, 2.77, 13.16], [-6.93, 0.07, 13.51], [-4.95, 2.28, 15.75], [-6.93, 0.56, 16.1], [-4.95, 3.87, 18.74], [-6.93, 2.14, 19.09], [-4.95, 4.36, 21.33], [-6.93, 1.66, 21.68], [-4.96, 2.91, 24.23], [-6.94, 0.16, 24.51], [-5.02, 2.34, 27.06], [-6.95, 0.46, 27.21], [-2.47, 1.72, 56.51], [-1.1, 3.93, 55.74], [-3.85, 3.92, 54.0], [-2.56, 1.71, 52.4], [-1.2, 3.92, 51.37], [-2.57, 1.71, 49.46], [-1.21, 3.92, 48.43], [-3.86, 3.92, 46.78], [-2.56, 1.71, 45.13], [-1.2, 3.92, 44.1], [-2.57, 1.71, 42.2], [-1.21, 3.92, 41.17], [-3.86, 3.92, 39.52], [-2.56, 1.71, 37.87], [-1.2, 3.92, 36.84], [-2.57, 1.71, 34.93], [-1.21, 3.92, 33.91], [-3.87, 3.86, 32.28], [-2.61, 1.46, 30.61], [-1.23, 3.54, 29.49], [-6.43, 3.93, 56.51], [-5.06, 1.72, 55.74], [-7.81, 1.71, 54.0], [-6.52, 3.92, 52.4], [-5.16, 1.71, 51.37], [-6.53, 3.92, 49.46], [-5.17, 1.71, 48.43], [-7.83, 1.71, 46.78], [-6.52, 3.92, 45.13], [-5.16, 1.71, 44.1], [-6.53, 3.92, 42.2], [-5.17, 1.71, 41.17], [-7.83, 1.71, 39.52], [-6.52, 3.92, 37.87], [-5.16, 1.71, 36.84], [-6.53, 3.92, 34.93], [-5.18, 1.71, 33.9], [0.03, 1.78, 32.25], [-6.63, 4.23, 30.53], [-5.16, 2.09, 29.64]], "largest_force_eV_per_A": 0.056}, "run_times": ["structure search with the learned potential PET-MAD and D3 (72 atoms): 108 s on 16 vCPUs (AMD EPYC).", "r²SCAN+rVV10 potentials and edges of a bulk crystal in our DFT code, 2 runs (5 to 8 atoms): 8 to 9 s each on 16 vCPUs (AMD EPYC, Intel Xeon).", "HSE06 band edges of a bulk crystal in our DFT code, 2 runs (5 to 8 atoms): 8 to 20 s each on 16 vCPUs (AMD EPYC, Intel Xeon).", "r²SCAN+rVV10 relaxation of a slab in our DFT code, 3 runs (32 to 72 atoms): 44 to 99 s each on 16 vCPUs (AMD EPYC).", "r²SCAN+rVV10 single point of a slab in our DFT code, 3 runs (32 to 72 atoms): 34 to 217 s each on 16 vCPUs (Intel Xeon)."]}